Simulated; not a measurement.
{"series": "Adsorption of aldehydes and ketones on Mo(110), with half a layer of O in threefold hollows (2×1)", "what_changes": "the groups on the carbonyl", "about": "These values are gathered from the members' own records, and the series may have further members that aren't given here. A pair of members is compared in the methods that have both. The methods disagree on it if two put it in opposite orders, each by more than any stated margin, and it's otherwise too close to tell if one is within that margin. Signs are counted likewise. A percentage is null where the mean size is within the margin. Agreement between methods doesn't show that they're right.", "quantities": [{"quantity": "adsorption energy, in eV", "methods_and_checks": ["Plane-wave PAW DFT, with one adsorbate in a periodic slab's cell. A learned potential proposed the poses, r²SCAN+rVV10 relaxed the best, and the other functionals took its lowest structure, which they relaxed again on metals and left as it was elsewhere, so another form may be lower in them. Each value is for the lowest structure found in which the adsorbate stays whole, counted from the clean slab and the free adsorbate, and is negative for binding. A member that reacted in every start, or in effect in its lowest structure, is missing. Reactions weren't searched for and no barrier was calculated, so a member with no remark on a lower product may be only metastable too. Members can also differ in their cell, as each one's coverage shows, and unlike surfaces in their slab's thickness and in how fully they're ended."], "members": [{"member": "MeCHO", "note": "0.9 per nm²; O bonded to the surface's Mo at 2.06 Å; its class is unchecked against measurements", "r²SCAN+rVV10": -1.57, "rev-vdW-DF2": -1.34, "vdW-DF2": -0.71}, {"member": "acetone", "note": "0.9 per nm²; O bonded to the surface's Mo at 2.19 Å; its class is unchecked against measurements", "r²SCAN+rVV10": -1.33, "rev-vdW-DF2": -1.18, "vdW-DF2": -0.91}, {"member": "butanal", "note": "0.9 per nm²; O bonded to the surface's Mo at 2.06 Å; its class is unchecked against measurements", "r²SCAN+rVV10": -1.69, "rev-vdW-DF2": -1.45, "vdW-DF2": -0.78}, {"member": "benzaldehyde", "note": "0.9 per nm²; O bonded to the surface's Mo at 2.10 Å; its class is unchecked against measurements", "r²SCAN+rVV10": -1.75, "rev-vdW-DF2": -1.49, "vdW-DF2": -0.87}], "agreement": {"margin": 0.05, "all methods": {"on_each_member's_sign": {"agree": 4, "disagree": 0}, "on_each_pair's_order": {"agree": 2, "disagree": 2, "too_close_to_tell": 2}}, "rev-vdW-DF2 against r²SCAN+rVV10": {"on_each_member's_sign": {"agree": 4, "disagree": 0}, "on_each_pair's_order": {"agree": 5, "disagree": 0, "too_close_to_tell": 1}, "mean_difference": 0.22, "mean_absolute_difference_as_percent_of_the_mean_size": 13.9, "mean_absolute_difference_in_changes_between_members_as_percent_of_their_mean_size": 24.6}, "vdW-DF2 against r²SCAN+rVV10": {"on_each_member's_sign": {"agree": 4, "disagree": 0}, "on_each_pair's_order": {"agree": 3, "disagree": 2, "too_close_to_tell": 1}, "mean_difference": 0.768, "mean_absolute_difference_as_percent_of_the_mean_size": 48.4, "mean_absolute_difference_in_changes_between_members_as_percent_of_their_mean_size": 108.0}}}]}